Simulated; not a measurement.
{"property": "segregation of a dopant, solute or vacancy to a planar fault", "host": "Si", "host_structure": "diamond-cubic", "fault": "intrinsic stacking fault on (1 1 1)", "guest": "Bi on a site of Si, at a charge of +1", "series": ["Guests on sites of Si at the intrinsic stacking fault on (1 1 1) in diamond-cubic Si"], "definition": "A segregation energy is that of the cell with the guest at a site, less that with it at the reference, 12.2 Å from the fault's middle. A negative one means that the fault binds the guest. The cell has a uniform background of opposite charge, and no free carriers. The record is for this charge alone, which needn't be the stable one.", "method": "r²SCAN in VASP 6.6.1, with plane waves and PAW, in a fixed periodic cell of 192 sites, in which the faults lie 25 Å apart and the guest 13.3 Å from its images. The learned potential PET-MAD, which knows no charge, relaxed 24 starts, with the guest or its neighbours pushed off each site. r²SCAN relaxed every atom, from each ideal site, shaken and without symmetry. It took the PAW files Si and Bi_d, and our own optimiser moved the atoms. Any Bader charges are critic2's, on VASP's grid, and any moments are within the PAW spheres. The plane waves had a cutoff of 350 eV, with Gaussian smearing of 0.01 eV, and energies are taken to zero width. The k-mesh was 2×2×1, shifted off Γ. Each final structure was run with and without spin, unless it had closed shells and a gap of over 0.4 eV, and the lower state kept. HSE06 and PBEsol repeated the main sites as single points on r²SCAN's structures, at 350 and 350 eV. The structures were scaled by 0.999 for PBEsol, which brings the pure host to that functional's own volume. HSE06 began from r²SCAN's spin, at the one k-point (¼, ¼, ¼) and with a coarser grid for the orbitals, and its energies add r²SCAN's change from those to its own mesh and grid. There is no spin–orbit coupling, and no vibration or temperature. Neighbours are listed out to 2.87 Å, or to 1.22 times the nearest one's distance if that is more. The clean fault's and the perfect crystal's values are from smaller cells, with their own meshes and cutoffs. VASP's warning BRMIX is harmless where it comes from starting a charged cell with neutral atoms' densities.", "known_errors": "No segregation energy has been checked against a measurement. Wider or longer cells moved ten guests' energies by 0.003 eV (3%) on average, and at most by 0.019. A search with about three times the starts, and harder shakes, changed one of 32 cases drawn at random by over 0.01 eV: an interstitial H, by 0.08. None of those guests had a lone pair. Any checks and tests that are quoted were made in another program, our DFT code, on like cells. On 33 cases in semiconductors, the two programs' segregation energies differed on average by 0.005 eV (2%) in r²SCAN and 0.004 (2%) in HSE06, and at most by 0.04 of 1.5 eV.", "segregation_energy_on_the_site_nearest_the_fault's_middle_eV": {"r2SCAN": -0.069, "HSE06": -0.055, "PBEsol": -0.057}, "agreement": "The methods agree on the sign. They span 0.014, or 23% of their mean size.", "sites": [{"height_ang": -0.4, "segregation_energy_eV": {"r2SCAN": -0.069, "HSE06": -0.055, "PBEsol": -0.057}, "r2SCAN": {"without_the_guest": {"stacking": "hexagonal", "neighbours_ang": "3 Si at 2.358, 1 Si at 2.372"}, "neighbours_ang": "3 Si at 2.625, 1 Si at 2.631", "move_off_the_site_ang": 0.02, "bader_charge_e": -0.2, "gap_on_a_mesh_that_misses_the_band_edges_eV": 0.94}}, {"height_ang": -2.77, "segregation_energy_eV": {"r2SCAN": -0.061, "HSE06": -0.052, "PBEsol": -0.054}, "r2SCAN": {"without_the_guest": {"stacking": "hexagonal", "neighbours_ang": "3 Si at 2.357, 1 Si at 2.372"}, "neighbours_ang": "3 Si at 2.622, 1 Si at 2.630", "move_off_the_site_ang": 0.0, "bader_charge_e": -0.3, "gap_on_a_mesh_that_misses_the_band_edges_eV": 0.99}}, {"height_ang": -3.56, "segregation_energy_eV": {"r2SCAN": -0.005}, "r2SCAN": {"without_the_guest": {"stacking": "cubic", "neighbours_ang": "4 Si at 2.356"}, "neighbours_ang": "3 Si at 2.620, 1 Si at 2.622", "move_off_the_site_ang": 0.01, "bader_charge_e": -0.2, "gap_on_a_mesh_that_misses_the_band_edges_eV": 0.92}}, {"height_ang": -5.91, "segregation_energy_eV": {"r2SCAN": 0.004}, "r2SCAN": {"without_the_guest": {"stacking": "cubic", "neighbours_ang": "4 Si at 2.355"}, "neighbours_ang": "4 Si at 2.617", "move_off_the_site_ang": 0.0, "bader_charge_e": -0.3, "gap_on_a_mesh_that_misses_the_band_edges_eV": 0.94}}, {"height_ang": -9.84, "segregation_energy_eV": {"r2SCAN": 0.0}, "r2SCAN": {"without_the_guest": {"stacking": "cubic", "neighbours_ang": "4 Si at 2.355"}, "neighbours_ang": "4 Si at 2.619", "move_off_the_site_ang": 0.0, "bader_charge_e": -0.3, "gap_on_a_mesh_that_misses_the_band_edges_eV": 0.89}}, {"height_ang": -12.19, "role": "the reference", "stands_at_eV": 0.0, "r2SCAN": {"without_the_guest": {"stacking": "cubic", "neighbours_ang": "4 Si at 2.355"}, "neighbours_ang": "4 Si at 2.619", "move_off_the_site_ang": 0.0, "bader_charge_e": -0.3, "gap_on_a_mesh_that_misses_the_band_edges_eV": 0.88}}], "clean_fault_r2SCAN": {"energy_mJ_per_m2": 55.2, "expansion_along_the_normal_ang": 0.042, "volume_for_each_site_ang3": 20.16}, "perfect_crystal_r2SCAN": {"space_group": "Fd-3m (227)", "unstrained_cell_to_which_the_indices_refer": {"a_ang": 5.44, "b_ang": 5.44, "c_ang": 5.44, "alpha": 90.0, "beta": 90.0, "gamma": 90.0}, "bulk_modulus_at_fixed_shape_and_sites_GPa": 98, "unstrained_gap_on_its_own_denser_mesh_eV": 0.78}, "structures_r2SCAN": {"about": "The atoms are those nearest the guest, in Å from it, with z along the fault's normal.", "cell_ang": [[11.54, -6.663, 0.0], [0.0, 13.325, 0.0], [0.0, 0.0, 25.168]], "at_a_height_of_-0.4_ang": ["Bi 0.000 0.000 0.000", "Si -2.135 1.233 0.898", "Si 2.136 1.232 0.898", "Si 0.001 -2.467 0.898", "Si 0.001 -0.001 -2.631", "Si 1.949 3.386 0.011", "Si -1.959 -3.381 0.011", "Si -3.907 -0.008 0.010", "Si -1.946 3.387 0.010", "Si 3.909 -0.007 0.011", "Si 1.962 -3.381 0.011", "Si 1.967 1.134 -3.190", "Si -1.965 1.133 -3.192", "Si 0.001 -2.271 -3.191", "Si -1.947 1.124 3.244", "Si 0.002 -2.251 3.244", "Si 1.951 1.124 3.244", "Si 0.002 -0.001 3.961"], "at_the_reference": ["Bi 0.000 0.000 0.000", "Si 2.134 1.233 -0.880", "Si -0.001 -2.465 -0.880", "Si -2.136 1.233 -0.879", "Si -0.001 0.000 2.621", "Si 3.905 -0.008 0.006", "Si 1.959 -3.378 0.006", "Si 1.945 3.387 0.006", "Si -1.961 -3.379 0.006", "Si -3.907 -0.008 0.006", "Si -1.946 3.387 0.006", "Si 1.963 -1.134 3.190", "Si -1.965 -1.134 3.189", "Si -0.001 2.268 3.190", "Si 1.945 1.124 -3.208", "Si -0.001 -2.247 -3.208", "Si -1.947 1.124 -3.207"]}, "run_times": ["r²SCAN relaxation of the perfect crystal, in VASP (2 atoms): 40 s on 16 vCPUs (AMD EPYC).", "r²SCAN relaxation of a fault, with single points of it and of the perfect crystal, in VASP (16 atoms): 158 s on 32 vCPUs (AMD EPYC).", "a search of a guest's sites and forms on the learned potential PET-MAD (192 atoms): 67 s on 16 vCPUs (Intel Xeon).", "r²SCAN runs of the wide cell without a guest, in VASP, 2 runs (192 atoms): 464 to 1,831 s each on 32 vCPUs (AMD EPYC).", "r²SCAN relaxation and single point of a guest at one site, in VASP, 6 runs (192 atoms): 1,090 to 1,866 s each on 32 vCPUs (AMD EPYC).", "HSE06 single points on r²SCAN's structures, in VASP, 3 runs (192 atoms): 1,280 to 2,859 s each on 32 vCPUs (AMD EPYC).", "PBEsol search for the perfect crystal's volume, in VASP (2 atoms): 10 s on 16 vCPUs (Intel Xeon).", "PBEsol single points on r²SCAN's structures, in VASP, 3 runs (192 atoms): 217 to 427 s each on 32 vCPUs (AMD EPYC)."]}